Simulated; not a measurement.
{"subject": "Diffusion of H along the coincidence interface of Ru(0001) with Ti-terminated TiN(111)", "series": ["Solutes and the host's own atoms diffusing along the coincidence interface of Ru(0001) with Ti-terminated TiN(111), in which the moving element changes", "Diffusion of H along interfaces of Ru (hcp), in which the liner or cap changes"], "method": "Plane-wave PAW r²SCAN, at a cutoff of 510 eV, with no spin–orbit coupling, zero-point energy, tunnelling or entropy. The periodic cell has 187 sites and one defect, 10.8 Å from its images. Its size is fixed, as are the atoms at its second interface, 12.9 Å away through the Ru and 9.5 Å on the other side. The perfect crystal's cell has 96 sites, and meshes that are about as dense. A learned potential proposed the defect's forms and the hops between them, some of several atoms at once, from 4.5 Å into the Ru, where heights are negative, to 1.0 Å beyond the interface. The guest wasn't tried on the sites of the TiN or inside that, where it may lie lower. An optimiser of ours then relaxed on r²SCAN's forces the forms that might be lowest, and the forms and saddles of the lowest routes, aiming at 0.03 eV/Å, on 4 k-points and with a Gaussian smearing of 0.25 eV. Those runs had no spin. Hops in which atoms pass from site to site in a ring round the cell were left out. Each relaxed hop was traced from end to end, in steps that move no atom by more than about 0.7 Å, so a short one may have no points but its ends and its top. No frequencies were calculated. Each energy is a single point on 25 k-points, with a search for lower electronic states, extrapolated from a smearing of 0.15 eV. There the program solves a few k-points and interpolates to the rest, and the search's trials take a coarser mesh. The other methods are such single points on r²SCAN's deciding structures, on 25 k-points, scaled to their own volume of Ru: PBEsol (480 eV, lengths × 0.9954) and RPBE (480 eV, lengths × 1.0116). Lengths, charges and moments are r²SCAN's. A route is a chain of hops that carries H on without end, at least partly along the named direction, and its migration barrier is its highest point over that defect's lowest form. Each activation energy counts from the lowest state in its own cell, so where the interface binds the mover it can have a higher one than the crystal and still carry more. An activation energy adds the cost of forming that defect from the lowest state of H in the same cell, with the host's atoms taken from or given to the perfect crystal. H was made to travel only as an interstitial.", "known_errors": "In random cases without a gap, a second search, twice as hard and on another potential, changed the easiest direction's value by 0.03 eV on average (2% of the mean value), and by over 0.1 eV in 4 of 32, and the other direction's by 0.02 eV on average (1% of the mean value), and by over 0.1 eV in 3 of 32. In tests, mostly of metals' grain boundaries, a new search in a cell of about twice the area changed the easiest direction's value by 0.15 eV on average (8% of the mean value), and by over 0.1 eV in 7 of 12, and the other direction's by 0.13 eV on average (6% of the mean value), and by over 0.1 eV in 3 of 11. One ordered boundary or interface at 0 K isn't a real one, which is more disordered and has many routes.", "lab_check": "This sort missed its lab check, of activation energies along wires' interfaces. Differences between liners or caps were off by 0.39 eV, or 128% of their measured size. Real liners and caps are often amorphous, and ours are crystals.", "clean_interface": {"method": "r²SCAN", "surface_cells_of_wire_and_partner": [16, 13], "angle_between_their_shortest_lattice_vectors_deg": 13.9, "wire_strain_percent": 0, "partner_principal_strains_percent": [0.3, 0.3], "wire_thickness_A": 12.9, "partner_thickness_A": 9.5, "wire_atoms_in_a_full_layer": 16, "wire_atoms_added_at_the_interface": 0, "wires_outer_layers": [{"atoms": 16, "spacing_from_the_partners_first_layer_A": 2.24}], "pairs_across_the_interface": {"Ru-N": {"shortest_A": 3.45}, "Ru-Ti": {"shortest_A": 2.41, "within_3.67_A": {"pairs_per_nm2": 53.3, "mean_A": 2.99}}}, "work_of_separation_J_m2": 5.19, "work_of_parting_one_layer_within_the_wire_J_m2": 4.95, "found_by": "learned potentials' searches over translations and the number of the wire's atoms, with the lowest forms relaxed in r²SCAN. The orientation and termination were chosen, and the interface was kept sharp."}, "in_the_perfect_crystal": [{"defect": "H on a site", "searched": {"PET-MAD": {"starts": 5, "forms": 1}, "r²SCAN": {"forms": 1}}, "forms": [{"form": "A", "H": {"neighbours_A": {"Ru": [1.92, 1.93, 1.98, 1.98, 2.4]}, "next_atom_beyond_those_A": 3.05, "Voronoi_volume_A3": 11.5, "from_the_nearest_Ru_site_A": 1.4, "Bader_charge_e": -0.18}, "over_the_lowest_form_eV": {"r²SCAN": 0.0}}], "lowest_form_over_the_lowest_state_of_H_here_eV": {"r²SCAN": 2.39, "PBEsol": 2.6, "RPBE": 2.27}}, {"defect": "H as an interstitial", "searched": {"PET-MAD": {"starts": 23, "forms": 2, "paths": 16}, "r²SCAN": {"forms": 1, "paths": 1}}, "forms": [{"form": "A", "H": {"neighbours_A": {"Ru": [1.93, 1.93, 1.93, 1.93, 1.93, 1.93]}, "next_atom_beyond_those_A": 3.31, "Voronoi_volume_A3": 7.2, "Bader_charge_e": -0.23}, "over_the_lowest_form_eV": {"r²SCAN": 0.0}}], "lowest_form_over_the_lowest_state_of_H_here_eV": {"r²SCAN": 0.0, "PBEsol": 0.0, "RPBE": 0.0}, "main_hops": [{"hop": 1, "between_forms": ["A", "A"], "atoms_that_move_A": [["H", 2.13]], "H_at_the_top": {"neighbours_A": {"Ru": [1.67, 1.67, 1.67]}, "next_atom_beyond_those_A": 2.65, "Voronoi_volume_A3": 8.2, "Bader_charge_e": -0.23}, "top_over_its_two_ends_eV": {"r²SCAN": [0.52, 0.52]}, "top_over_the_lowest_form_eV": {"r²SCAN": 0.52}}], "lowest_route_in_any_direction": {"hops_in_a_repeat": 2, "repeat_A": 4.26, "highest_hop": 1, "migration_barrier_eV": {"r²SCAN": 0.52, "PBEsol": 0.58, "RPBE": 0.49}}}], "at_the_interface": [{"defect": "H on a site", "searched": {"PET-MAD": {"starts": 28, "forms": 17}, "r²SCAN": {"forms": 3}}, "forms": [{"form": "A", "H": {"height_A": -0.03, "neighbours_A": {"Ru": [1.88, 1.98], "Ti": [2.06, 2.07, 2.15]}, "next_atom_beyond_those_A": 2.83, "Voronoi_volume_A3": 11.1, "from_the_nearest_Ru_site_A": 1.92, "Bader_charge_e": -0.53}, "over_the_lowest_form_eV": {"r²SCAN": 0.0}}, {"form": "B", "H": {"height_A": -0.35, "neighbours_A": {"Ru": [1.83, 1.86], "Ti": [2.02, 2.15]}, "next_atom_beyond_those_A": 2.78, "Voronoi_volume_A3": 11.8, "from_the_nearest_Ru_site_A": 1.58, "Bader_charge_e": -0.45}, "over_the_lowest_form_eV": {"r²SCAN": 0.1}}], "lowest_form_over_the_lowest_state_of_H_here_eV": {"r²SCAN": 1.42, "PBEsol": 1.61, "RPBE": 1.36}}, {"defect": "H as an interstitial", "searched": {"PET-MAD": {"starts": 144, "forms": 49, "paths": 246}, "r²SCAN": {"forms": 9, "paths": 7, "further_tops_looked_at": 3}}, "forms": [{"form": "A", "H": {"height_A": -0.04, "neighbours_A": {"Ru": [1.97, 1.98, 1.98], "Ti": [2.14, 2.14, 2.15]}, "next_atom_beyond_those_A": 2.88, "Voronoi_volume_A3": 9.3, "Bader_charge_e": -0.46}, "over_the_lowest_form_eV": {"r²SCAN": 0.0}}, {"form": "B", "H": {"height_A": 0.08, "neighbours_A": {"Ru": [1.8, 2.02, 2.19], "Ti": [2.0, 2.03, 2.11]}, "next_atom_beyond_those_A": 2.8, "Voronoi_volume_A3": 8.4, "Bader_charge_e": -0.48}, "over_the_lowest_form_eV": {"r²SCAN": 0.09}}, {"form": "C", "H": {"height_A": 0.14, "neighbours_A": {"Ru": [1.81, 1.99], "Ti": [2.01, 2.02, 2.05]}, "next_atom_beyond_those_A": 2.66, "Voronoi_volume_A3": 8.8, "Bader_charge_e": -0.49}, "over_the_lowest_form_eV": {"r²SCAN": 0.1}}, {"form": "D", "H": {"height_A": -0.17, "neighbours_A": {"Ru": [1.83, 1.86, 1.89], "Ti": [2.08, 2.09]}, "next_atom_beyond_those_A": 2.4, "Voronoi_volume_A3": 8.1, "Bader_charge_e": -0.38}, "over_the_lowest_form_eV": {"r²SCAN": 0.11}}, {"form": "E", "H": {"height_A": 0.36, "neighbours_A": {"Ru": [1.74], "Ti": [1.9, 1.9, 1.92]}, "next_atom_beyond_those_A": 2.49, "Voronoi_volume_A3": 8.9, "Bader_charge_e": -0.55}, "over_the_lowest_form_eV": {"r²SCAN": 0.14}}, {"form": "F", "H": {"height_A": 0.46, "neighbours_A": {"Ru": [1.7], "Ti": [1.86, 1.87, 1.89]}, "next_atom_beyond_those_A": 2.51, "Voronoi_volume_A3": 8.7, "Bader_charge_e": -0.56}, "over_the_lowest_form_eV": {"r²SCAN": 0.16}}, {"form": "G", "H": {"height_A": -0.23, "neighbours_A": {"Ru": [1.8, 1.81, 1.96], "Ti": [2.0]}, "next_atom_beyond_those_A": 2.4, "Voronoi_volume_A3": 8.8, "Bader_charge_e": -0.36}, "over_the_lowest_form_eV": {"r²SCAN": 0.31}}, {"form": "H", "H": {"height_A": 0.37, "neighbours_A": {"Ru": [1.62], "Ti": [1.9, 1.9, 1.9], "N": [2.03]}, "next_atom_beyond_those_A": 3.04, "Voronoi_volume_A3": 8.7, "Bader_charge_e": -0.5}, "over_the_lowest_form_eV": {"r²SCAN": 0.53}}], "lowest_form_over_the_lowest_state_of_H_here_eV": {"r²SCAN": 0.0, "PBEsol": 0.0, "RPBE": 0.0}, "main_hops": [{"hop": 1, "between_forms": ["F", "D"], "atoms_that_move_A": [["H", 1.54]], "H_at_the_top": {"height_A": 0.16, "neighbours_A": {"Ru": [1.66], "Ti": [1.85, 1.87]}, "next_atom_beyond_those_A": 2.29, "Voronoi_volume_A3": 8.7, "Bader_charge_e": -0.5}, "top_over_its_two_ends_eV": {"r²SCAN": [0.33, 0.38]}, "top_over_the_lowest_form_eV": {"r²SCAN": 0.49}}, {"hop": 2, "between_forms": ["E", "D"], "atoms_that_move_A": [["H", 1.91]], "H_at_the_top": {"height_A": 0.11, "neighbours_A": {"Ru": [1.65], "Ti": [1.85, 1.91]}, "next_atom_beyond_those_A": 2.23, "Voronoi_volume_A3": 8.7, "Bader_charge_e": -0.46}, "top_over_its_two_ends_eV": {"r²SCAN": [0.43, 0.46]}, "top_over_the_lowest_form_eV": {"r²SCAN": 0.58}}, {"hop": 3, "between_forms": ["G", "E"], "atoms_that_move_A": [["H", 1.75]], "H_at_the_top": {"height_A": 0.12, "neighbours_A": {"Ru": [1.63], "Ti": [1.84, 1.87]}, "next_atom_beyond_those_A": 2.34, "Voronoi_volume_A3": 9.0, "Bader_charge_e": -0.47}, "top_over_its_two_ends_eV": {"r²SCAN": [0.3, 0.47]}, "top_over_the_lowest_form_eV": {"r²SCAN": 0.61}}, {"hop": 4, "between_forms": ["H", "B"], "atoms_that_move_A": [["H", 1.67]], "H_at_the_top": {"height_A": 0.27, "neighbours_A": {"Ru": [1.6], "Ti": [1.8, 1.81]}, "next_atom_beyond_those_A": 2.16, "Voronoi_volume_A3": 8.7, "Bader_charge_e": -0.49}, "top_over_its_two_ends_eV": {"r²SCAN": [0.13, 0.56]}, "top_over_the_lowest_form_eV": {"r²SCAN": 0.66}}], "lowest_route_along_[2-1-10]": {"hops_in_a_repeat": 14, "repeat_A": {"[2-1-10]": 5.41, "[01-10]": 9.37}, "highest_hop": 4, "migration_barrier_eV": {"r²SCAN": 0.66, "PBEsol": 0.69, "RPBE": 0.61}}, "lowest_route_along_[01-10]": {"hops_in_a_repeat": 14, "repeat_A": {"[2-1-10]": 5.41, "[01-10]": 9.37}, "highest_hop": 4, "migration_barrier_eV": {"r²SCAN": 0.66, "PBEsol": 0.69, "RPBE": 0.61}}}], "result": {"in the perfect crystal": {"carried_in_r²SCAN_by": "H as an interstitial", "activation_energy_eV": {"r²SCAN": 0.52, "PBEsol": 0.58, "RPBE": 0.49}}, "along [2-1-10]": {"carried_in_r²SCAN_by": "H as an interstitial", "activation_energy_eV": {"r²SCAN": 0.66, "PBEsol": 0.69, "RPBE": 0.61}}, "along [01-10]": {"carried_in_r²SCAN_by": "H as an interstitial", "activation_energy_eV": {"r²SCAN": 0.66, "PBEsol": 0.69, "RPBE": 0.61}}, "segregation_energy_eV_negative_if_bound": {"r²SCAN": -0.52, "PBEsol": -0.5, "RPBE": -0.47}, "easiest_top_over_the_lowest_state_in_the_perfect_crystal_eV": {"r²SCAN": 0.14, "PBEsol": 0.19, "RPBE": 0.15}, "easiest_direction_less_the_perfect_crystal_eV": {"r²SCAN": 0.14, "PBEsol": 0.11, "RPBE": 0.12}, "agreement": "The methods agree on the sign. In r²SCAN, PBEsol and RPBE the activation energy is higher along the interface. They span 0.03 eV, or 21% of the largest.", "with_the_segregation_energy_counted": {"about": "That difference plus the segregation energy is the change in the activation energy of the flux of H, while it's dilute and in equilibrium with the perfect crystal. A strongly bound one soon fills its sites, and then gains less.", "easiest_direction_less_the_perfect_crystal_eV": {"r²SCAN": -0.38, "PBEsol": -0.39, "RPBE": -0.35}, "agreement": "The methods agree on the sign. In r²SCAN, PBEsol and RPBE that flux has a lower activation energy along the interface. They span 0.04 eV, or 10% of the largest."}, "log10_rates": {"about": "The common logarithm of (kT/h) exp(−E/kT), per second, with that activation energy as E. The prefactor is assumed, and entropies and correlation are left out, so it may be off by a few powers of ten.", "at_100_C": {"easiest direction": {"r²SCAN": 4.0, "PBEsol": 3.6, "RPBE": 4.7, "spread": 1.1}, "perfect crystal": {"r²SCAN": 5.9, "PBEsol": 5.1, "RPBE": 6.3, "spread": 1.2}}, "at_400_C": {"easiest direction": {"r²SCAN": 8.2, "PBEsol": 8.0, "RPBE": 8.6, "spread": 0.6}, "perfect crystal": {"r²SCAN": 9.3, "PBEsol": 8.8, "RPBE": 9.5, "spread": 0.7}}}}, "structures": {"of": "H as an interstitial, at the interface, relaxed in r²SCAN", "cell_A": [[10.8172, 0.0, 0.0], [-5.4086, 9.368, 0.0], [5.4086, -3.1227, 22.3658]], "interface_at_z_A": 11.18, "symbols": "Ru Ru Ru Ru Ru Ru Ru Ru Ru Ru Ru Ru Ru Ru Ru Ru N N N N N N N N N N N N N Ti Ti Ti Ti Ti Ti Ti Ti Ti Ti Ti Ti Ti Ru Ru Ru Ru Ru Ru Ru Ru Ru Ru Ru Ru Ru Ru Ru Ru Ru Ru Ru Ru Ru Ru Ru Ru Ru Ru Ru Ru Ru Ru Ru Ru Ru Ru Ru Ru Ru Ru Ru Ru Ru Ru Ru Ru Ru Ru Ru Ru Ru Ru Ru Ru Ru Ru Ru Ru Ru Ru Ru Ru Ru Ru Ru Ru Ru Ru Ru Ru Ru Ru Ru Ru Ru Ru Ru Ru Ru Ru Ru Ru Ti Ti Ti Ti Ti Ti Ti Ti Ti Ti Ti Ti Ti N N N N N N N N N N N N N Ti Ti Ti Ti Ti Ti Ti Ti Ti Ti Ti Ti Ti N N N N N N N N N N N N N Ti Ti Ti Ti Ti Ti Ti Ti Ti Ti Ti Ti Ti H", "lowest_form_A": [[1.18, 5.91, 21.86], [5.34, -1.08, 21.86], [3.97, 1.2, 21.75], [2.53, 3.52, 21.76], [3.86, 5.81, 21.76], [8.02, -1.2, 21.86], [6.76, 1.18, 21.76], [5.32, 3.51, 21.74], [6.6, 5.89, 21.74], [10.68, -1.15, 21.75], [9.41, 1.17, 21.76], [8.02, 3.59, 21.74], [9.32, 6.0, 21.76], [13.42, -1.06, 21.76], [12.06, 1.21, 21.77], [10.7, 3.58, 21.75], [9.99, 3.34, 18.35], [12.06, 1.21, 18.32], [2.09, 4.08, 18.36], [14.12, -0.96, 18.36], [4.12, 1.94, 18.35], [5.0, 4.84, 18.37], [0.02, 6.22, 18.4], [6.19, -0.24, 18.4], [7.04, 2.65, 18.37], [7.91, 5.51, 18.37], [8.33, -2.35, 18.4], [9.15, 0.51, 18.36], [11.24, -1.65, 18.35], [8.7, 2.21, 19.55], [10.82, 0.04, 19.5], [11.66, 2.86, 19.5], [12.87, -2.19, 19.55], [2.87, 0.72, 19.5], [3.78, 3.61, 19.55], [9.57, 5.0, 19.54], [4.91, -1.5, 19.53], [5.77, 1.47, 19.54], [6.65, 4.33, 19.54], [1.76, 5.74, 19.53], [7.88, -0.61, 19.53], [4.61, 6.52, 19.54], [10.68, 0.45, 1.58], [9.36, 2.78, 1.55], [8.01, 5.11, 1.52], [6.64, 7.45, 1.55], [2.59, 0.4, 1.58], [1.26, 2.78, 1.58], [-0.08, 5.11, 1.53], [-1.46, 7.43, 1.53], [5.28, 0.41, 1.53], [3.95, 2.76, 1.55], [2.61, 5.13, 1.53], [1.24, 7.46, 1.5], [7.97, 0.44, 1.53], [6.64, 2.77, 1.52], [5.3, 5.12, 1.52], [3.93, 7.48, 1.53], [9.33, -0.35, 3.65], [7.99, 1.99, 3.64], [6.65, 4.33, 3.64], [5.28, 6.67, 3.64], [1.23, -0.36, 3.67], [-0.12, 2.0, 3.67], [-1.46, 4.34, 3.64], [-2.82, 6.67, 3.64], [3.95, -0.37, 3.65], [2.6, 1.99, 3.67], [1.25, 4.35, 3.65], [-0.11, 6.67, 3.65], [6.64, -0.36, 3.65], [5.3, 1.98, 3.64], [3.95, 4.34, 3.64], [2.59, 6.68, 3.64], [7.99, 0.44, 5.82], [6.65, 2.78, 5.82], [5.3, 5.11, 5.82], [3.93, 7.45, 5.82], [10.69, 0.43, 5.79], [9.34, 2.79, 5.81], [7.99, 5.12, 5.82], [6.63, 7.44, 5.81], [2.59, 0.42, 5.79], [1.25, 2.78, 5.79], [-0.12, 5.12, 5.82], [-1.47, 7.45, 5.82], [5.3, 0.43, 5.82], [3.96, 2.77, 5.81], [2.6, 5.11, 5.82], [1.24, 7.46, 5.82], [9.34, -0.34, 7.92], [8.01, 2.01, 7.93], [6.64, 4.33, 7.96], [5.27, 6.66, 7.93], [12.02, -0.37, 7.87], [10.7, 2.02, 7.87], [9.34, 4.36, 7.93], [7.97, 6.68, 7.93], [3.94, -0.36, 7.91], [2.61, 1.98, 7.87], [1.25, 4.34, 7.91], [-0.13, 6.68, 7.94], [6.65, -0.35, 7.94], [5.32, 1.98, 7.93], [3.95, 4.3, 7.93], [2.59, 6.66, 7.94], [8.01, 0.45, 10.07], [6.69, 2.78, 10.1], [5.27, 5.07, 10.09], [3.87, 7.5, 10.07], [10.66, 0.48, 9.95], [9.42, 2.86, 10.07], [7.97, 5.15, 10.1], [6.53, 7.48, 10.07], [2.56, 0.37, 9.95], [1.3, 2.78, 9.95], [-0.05, 5.15, 10.07], [-1.5, 7.46, 10.07], [5.28, 0.35, 10.07], [3.97, 2.66, 10.07], [2.59, 5.09, 10.07], [1.23, 7.46, 10.06], [7.53, 7.19, 12.29], [9.52, 5.05, 12.28], [5.02, -1.43, 12.33], [0.72, 2.92, 12.32], [1.64, 5.8, 12.33], [7.89, -0.74, 12.33], [2.99, 0.8, 12.32], [3.74, 3.66, 12.29], [4.6, 6.46, 12.28], [10.84, -0.1, 12.32], [5.84, 1.49, 12.28], [6.65, 4.33, 12.3], [8.69, 2.14, 12.29], [-1.64, 6.73, 13.49], [0.39, 4.58, 13.48], [1.24, 7.45, 13.51], [2.46, 2.45, 13.44], [3.31, 5.32, 13.49], [9.56, -1.22, 13.48], [4.59, 0.26, 13.48], [5.39, 3.15, 13.47], [6.26, 6.01, 13.46], [12.53, -0.47, 13.44], [7.46, 0.94, 13.49], [8.3, 3.82, 13.47], [10.37, 1.64, 13.44], [7.91, 5.52, 14.68], [9.97, 3.36, 14.67], [0.0, 6.24, 14.68], [12.06, 1.21, 14.65], [2.07, 4.1, 14.67], [2.91, 6.98, 14.68], [3.33, -0.95, 14.67], [4.15, 1.94, 14.67], [4.99, 4.83, 14.68], [11.24, -1.68, 14.67], [6.22, -0.24, 14.68], [7.05, 2.64, 14.68], [9.14, 0.48, 14.67], [9.56, 5.04, 15.92], [11.64, 2.89, 15.9], [1.66, 5.78, 15.94], [2.91, 0.73, 15.9], [3.74, 3.62, 15.91], [4.58, 6.5, 15.92], [4.99, -1.44, 15.94], [5.81, 1.45, 15.92], [6.65, 4.33, 15.92], [12.9, -2.16, 15.91], [7.89, -0.71, 15.94], [8.72, 2.16, 15.91], [10.81, 0.01, 15.9], [8.31, 3.83, 17.16], [10.39, 1.68, 17.15], [0.41, 4.57, 17.17], [12.48, -0.47, 17.15], [2.48, 2.42, 17.15], [3.33, 5.3, 17.16], [9.15, 6.72, 17.16], [4.56, 0.25, 17.17], [5.39, 3.14, 17.16], [6.25, 6.02, 17.16], [6.65, -1.91, 17.2], [7.47, 0.97, 17.16], [9.56, -1.19, 17.17], [1.24, 1.21, 11.15]], "top_of_the_easiest_route_A": [[1.18, 5.91, 21.86], [5.34, -1.08, 21.86], [3.97, 1.2, 21.75], [2.53, 3.52, 21.76], [3.86, 5.81, 21.76], [8.02, -1.2, 21.86], [6.76, 1.18, 21.76], [5.32, 3.51, 21.74], [6.6, 5.89, 21.74], [10.68, -1.15, 21.75], [9.41, 1.17, 21.76], [8.02, 3.59, 21.74], [9.32, 6.0, 21.76], [13.42, -1.06, 21.76], [12.06, 1.21, 21.77], [10.7, 3.58, 21.75], [9.99, 3.34, 18.35], [12.06, 1.21, 18.32], [2.09, 4.08, 18.36], [14.12, -0.96, 18.36], [4.12, 1.94, 18.35], [5.0, 4.84, 18.37], [0.02, 6.22, 18.4], [6.19, -0.24, 18.4], [7.04, 2.65, 18.37], [7.91, 5.51, 18.37], [8.33, -2.35, 18.4], [9.15, 0.51, 18.36], [11.24, -1.65, 18.35], [8.7, 2.21, 19.55], [10.82, 0.04, 19.5], [11.66, 2.86, 19.5], [12.87, -2.19, 19.55], [2.87, 0.72, 19.5], [3.78, 3.61, 19.55], [9.57, 5.0, 19.54], [4.91, -1.5, 19.53], [5.77, 1.47, 19.54], [6.65, 4.33, 19.54], [1.76, 5.74, 19.53], [7.88, -0.61, 19.53], [4.61, 6.52, 19.54], [10.68, 0.44, 1.58], [9.36, 2.78, 1.55], [8.01, 5.1, 1.52], [6.64, 7.45, 1.55], [2.59, 0.4, 1.58], [1.26, 2.78, 1.58], [-0.08, 5.11, 1.53], [-1.46, 7.43, 1.53], [5.28, 0.41, 1.53], [3.95, 2.76, 1.55], [2.61, 5.13, 1.53], [1.24, 7.46, 1.5], [7.97, 0.44, 1.53], [6.64, 2.76, 1.52], [5.3, 5.12, 1.52], [3.93, 7.48, 1.53], [9.33, -0.35, 3.65], [7.99, 1.99, 3.64], [6.64, 4.33, 3.64], [5.28, 6.67, 3.64], [1.23, -0.36, 3.67], [-0.12, 2.0, 3.67], [-1.46, 4.34, 3.64], [-2.82, 6.66, 3.64], [3.95, -0.37, 3.65], [2.6, 1.98, 3.67], [1.25, 4.35, 3.65], [-0.11, 6.67, 3.64], [6.64, -0.36, 3.64], [5.3, 1.98, 3.64], [3.95, 4.33, 3.64], [2.59, 6.68, 3.64], [7.99, 0.44, 5.81], [6.65, 2.78, 5.82], [5.29, 5.1, 5.82], [3.94, 7.45, 5.81], [10.69, 0.43, 5.79], [9.34, 2.79, 5.81], [7.99, 5.11, 5.81], [6.63, 7.44, 5.81], [2.59, 0.42, 5.79], [1.24, 2.78, 5.79], [-0.12, 5.11, 5.81], [-1.48, 7.44, 5.81], [5.3, 0.42, 5.81], [3.96, 2.77, 5.81], [2.6, 5.11, 5.81], [1.24, 7.45, 5.81], [9.34, -0.35, 7.91], [8.01, 2.01, 7.93], [6.64, 4.33, 7.96], [5.27, 6.65, 7.93], [12.03, -0.37, 7.88], [10.7, 2.01, 7.88], [9.34, 4.36, 7.93], [7.97, 6.68, 7.93], [3.93, -0.37, 7.91], [2.61, 1.97, 7.88], [1.25, 4.33, 7.91], [-0.15, 6.66, 7.92], [6.66, -0.34, 7.92], [5.32, 1.98, 7.93], [3.95, 4.3, 7.93], [2.6, 6.65, 7.92], [8.02, 0.46, 10.07], [6.68, 2.77, 10.1], [5.27, 5.07, 10.09], [3.88, 7.49, 10.06], [10.68, 0.49, 9.96], [9.43, 2.85, 10.06], [7.97, 5.15, 10.09], [6.53, 7.48, 10.07], [2.54, 0.38, 9.96], [1.3, 2.76, 9.96], [-0.06, 5.14, 10.07], [-1.5, 7.46, 10.07], [5.28, 0.37, 10.05], [3.96, 2.66, 10.06], [2.59, 5.08, 10.07], [1.23, 7.44, 9.95], [7.52, 7.2, 12.29], [9.52, 5.06, 12.28], [4.97, -1.42, 12.37], [0.73, 2.93, 12.3], [1.64, 5.8, 12.33], [7.93, -0.72, 12.37], [2.98, 0.8, 12.3], [3.73, 3.66, 12.29], [4.59, 6.46, 12.28], [10.84, -0.09, 12.3], [5.84, 1.49, 12.29], [6.65, 4.33, 12.3], [8.7, 2.14, 12.29], [-1.65, 6.72, 13.5], [0.39, 4.59, 13.48], [1.25, 7.45, 13.55], [2.46, 2.45, 13.44], [3.31, 5.32, 13.49], [9.58, -1.21, 13.49], [4.59, 0.26, 13.49], [5.39, 3.15, 13.46], [6.26, 6.01, 13.46], [12.52, -0.46, 13.44], [7.47, 0.95, 13.5], [8.3, 3.83, 13.46], [10.38, 1.65, 13.44], [7.91, 5.53, 14.68], [9.97, 3.36, 14.67], [0.0, 6.24, 14.69], [12.06, 1.21, 14.64], [2.07, 4.1, 14.67], [2.91, 6.98, 14.69], [3.32, -0.95, 14.68], [4.15, 1.94, 14.67], [4.98, 4.83, 14.68], [11.24, -1.67, 14.67], [6.22, -0.23, 14.69], [7.05, 2.64, 14.68], [9.15, 0.49, 14.68], [9.56, 5.04, 15.92], [11.64, 2.89, 15.9], [1.66, 5.78, 15.94], [2.9, 0.74, 15.9], [3.74, 3.62, 15.91], [4.58, 6.5, 15.93], [4.99, -1.44, 15.94], [5.81, 1.46, 15.93], [6.65, 4.33, 15.92], [12.9, -2.16, 15.92], [7.9, -0.71, 15.94], [8.72, 2.17, 15.91], [10.82, 0.01, 15.9], [8.32, 3.83, 17.16], [10.39, 1.68, 17.15], [0.41, 4.57, 17.17], [12.48, -0.47, 17.15], [2.48, 2.42, 17.15], [3.33, 5.3, 17.16], [9.15, 6.72, 17.17], [4.56, 0.25, 17.17], [5.39, 3.14, 17.16], [6.25, 6.02, 17.16], [6.65, -1.91, 17.2], [7.47, 0.97, 17.17], [9.56, -1.19, 17.17], [1.11, 7.97, 11.46]]}, "run_times": ["search for forms and paths on the learned potential PET-MAD, 12 runs (96 to 188 atoms): 1 to 474 s each on 8 vCPUs (AMD EPYC, AMD EPYC 9755, Intel Xeon).", "search for forms and paths on the learned potential PET-MAD, 2 runs (187 to 188 atoms): 26 to 3,074 s each on 16 vCPUs (AMD EPYC, AMD EPYC 9755).", "r²SCAN relaxations of forms, paths and saddles in the DFT code, 17 runs (187 to 188 atoms): 189 to 1,522 s each on 16 vCPUs (AMD EPYC, Intel Xeon).", "force constants on the learned potential PET-MAD, from which DFT's optimiser starts, 2 runs (187 atoms): 69 to 90 s each on 8 vCPUs (AMD EPYC 9755).", "r²SCAN relaxations of forms, paths and saddles in the DFT code, 2 runs (187 atoms): 16 to 18 s each on one H100.", "r²SCAN single point, with a search for lower electronic states, in the DFT code, 14 runs (187 to 188 atoms): 75 to 130 s each on one H100.", "PBEsol stresses of the perfect crystal, for its lattice, in the DFT code (2 atoms): 13 s on 16 vCPUs (AMD EPYC).", "PBEsol single point, with a search for lower electronic states, in the DFT code, 5 runs (187 to 188 atoms): 42 to 72 s each on one H100.", "RPBE stresses of the perfect crystal, for its lattice, in the DFT code (2 atoms): 13 s on 16 vCPUs (AMD EPYC).", "RPBE single point, with a search for lower electronic states, in the DFT code, 5 runs (187 to 188 atoms): 42 to 83 s each on one H100.", "r²SCAN single point, with a search for lower electronic states, in the DFT code (187 atoms): 119 s on one H200.", "PBEsol single point, with a search for lower electronic states, in the DFT code (187 atoms): 71 s on one H200.", "RPBE single point, with a search for lower electronic states, in the DFT code (187 atoms): 74 s on one H200.", "r²SCAN relaxations of forms, paths and saddles in the DFT code, 3 runs (96 to 97 atoms): 325 to 997 s each on 8 vCPUs (AMD EPYC, Intel Xeon).", "r²SCAN single point, with a search for lower electronic states, in the DFT code, 4 runs (96 to 97 atoms): 584 to 987 s each on 8 vCPUs (AMD EPYC, Intel Xeon).", "PBEsol single point, with a search for lower electronic states, in the DFT code, 4 runs (96 to 97 atoms): 355 to 1,461 s each on 8 vCPUs (AMD EPYC, Intel Xeon).", "RPBE single point, with a search for lower electronic states, in the DFT code, 4 runs (96 to 97 atoms): 338 to 732 s each on 8 vCPUs (AMD EPYC, Intel Xeon)."]}